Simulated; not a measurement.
{"formula": "Sr5As3F", "space_group": "I4/mcm", "property": "lattice thermal conductivity", "of": {"temperature_K": 300}, "method": {"name": "harmonic phonons by finite displacements in r²SCAN+rVV10", "program": "Our DFT code for the forces and phonopy 4.13 for the interpolation, with our own scripts for the force constants and sums", "known_error": "In our tests of r²SCAN, 11 of 136 crystals with a measured structure had an imaginary mode, and in 7 crystals whose lowest mode was at 20i to 73i cm⁻¹, VASP's lay within 9 cm⁻¹ of it."}, "notes": ["Wavevectors q are in the reciprocal axes of the conventional cell.", "The remaining notes are on the crystal's structure and ground state.", "The gap in r²SCAN+rVV10 is typically 20 to 30% too narrow, by our tests."], "caution": "Some of these results are doubtful; see the notes after them.", "structure": {"cell": {"a": 8.471, "c": 14.182}, "sites": [["Sr", "4c", 0, 0, 0], ["Sr", "16l", 0.1532, 0.6532, 0.1377], ["As", "4a", 0, 0, 0.25], ["As", "8h", 0.3456, 0.8456, 0], ["F", "4b", 0, 0.5, 0.25]], "relaxed_in": "r²SCAN+rVV10", "starting_structure": "a guess, made by putting other elements into another crystal's structure, and relaxing or resizing it with learned potentials"}, "values": {"conductivity_W_per_m_K": null}, "ground_state": {"method": "r²SCAN+rVV10", "program": "our DFT code", "energy_above_hull_meV_per_atom": 0, "magnetic_order": "none"}, "notes_on_the_results": {"notes": ["No conductivity was calculated, since the Boltzmann equation needs every phonon to be real.", "There are imaginary modes at 1 of the 4 wavevectors that were calculated. The lowest calculated mode is 24i cm⁻¹ at the zone-boundary point q = (0, 0, 1). It has 98% of its kinetic energy on Sr. Sr moves furthest. So the crystal would probably distort at 0 K, unless zero-point motion prevents it. Heat can make such a structure stable, which harmonic phonons can't show."]}, "run_times": {"this_property": ["Our DFT code, r²SCAN+rVV10 single point (18 atoms, 4×4×4 k-mesh): 29 s on 4 vCPUs (AMD EPYC).", "Our DFT code, r²SCAN+rVV10 single point, 41 runs: from 20 s (18 atoms, 4×4×4 k-mesh) to 67 s (36 atoms, 32 k-points) on 16 vCPUs, summing to 29 min.", "Our DFT code, r²SCAN DFPT permittivity and Born charges with their ground state (18 atoms, 75 k-points, further k-points of its own for the field's response): 55 s on 16 vCPUs (AMD EPYC).", "phonopy, phonon spectrum and thermal properties from given force constants (18 atoms): 3 s on 4 vCPUs (AMD EPYC).", "phonopy, phonon density of states from given force constants (18 atoms): 2 s on 4 vCPUs (AMD EPYC).", "Together these used 8.0 vCPU-hours."]}}